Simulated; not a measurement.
{"subject": "Diffusion of the Cu interstitial along the metastable form of the Σ5 (310)[001] symmetric tilt boundary of CuAl2 (θ phase)", "series": ["Interstitials diffusing along the metastable form of the Σ5 (310)[001] symmetric tilt boundary of CuAl2 (θ phase), in which the moving element changes", "Diffusion of the Cu interstitial along grain boundaries of CuAl2 (θ phase), in which the boundary changes"], "method": "Plane-wave PAW r²SCAN, at a cutoff of 450 eV, with no spin–orbit coupling, zero-point energy, tunnelling or entropy. The periodic cell has 168 sites and one defect, 9.6 Å from its images. Its size is fixed, as are the atoms at its second boundary, 13.4 Å away. The perfect crystal's cell has 96 sites, and meshes that are about as dense. A learned potential proposed the defect's forms and the hops between them, some of several atoms at once, within about 4.5 Å of the boundary. An optimiser of ours then relaxed on r²SCAN's forces the forms that might be lowest, and the forms and saddles of the lowest routes, aiming at 0.03 eV/Å, on 4 k-points and with a Gaussian smearing of 0.25 eV. Those runs had no spin. For some lesser hop it found only a path that stays under the route's top, and no saddle. Each relaxed hop was traced from end to end, in steps that move no atom by more than about 1 Å, so a short one may have no points but its ends and its top. No frequencies were calculated. Each energy is a single point on 23 k-points, with a search for lower electronic states, extrapolated from a smearing of 0.15 eV. There the program solves a few k-points and interpolates to the rest, and the search's trials take a coarser mesh. The other methods are such single points on r²SCAN's deciding structures, on 23 k-points, scaled to their own volume of CuAl2: PBEsol (360 eV, lengths × 1.0011) and RPBE (360 eV, lengths × 1.0199). Lengths, charges and moments are r²SCAN's. A route is a chain of hops that carries the defect on without end, at least partly along the named direction, and its migration barrier is its highest point over that defect's lowest form. Forms with Cu on the other element's site, beside an extra atom of that, were sought too, and a barrier counts from one if it's lowest. Hops to them weren't sought systematically, though any that turned up count, and that atom wasn't followed away. The clean boundary has the crystal's composition, and a strongly bound defect may mean that a real one doesn't. Each migration barrier counts from the lowest state in its own cell, so where the boundary binds the mover it can have a higher one than the crystal and still carry more.", "known_errors": "In random cases without a gap, a second search, twice as hard and on another potential, changed the easiest direction's value by 0.03 eV on average (2% of the mean value), and by over 0.1 eV in 4 of 32, and the other direction's by 0.02 eV on average (1% of the mean value), and by over 0.1 eV in 3 of 32. In tests, mostly of metals' grain boundaries, a new search in a cell of about twice the area changed the easiest direction's value by 0.15 eV on average (8% of the mean value), and by over 0.1 eV in 7 of 12, and the other direction's by 0.13 eV on average (6% of the mean value), and by over 0.1 eV in 3 of 11. One ordered boundary or interface at 0 K isn't a real one, which is more disordered and has many routes.", "lab_check": "Too few measurements could be compared to pass or fail our migration barriers in conducting compounds. The mean error of r²SCAN was 1.56 eV for 3 loosely measured activation energies of guests in films of TiN (205% of their size, with all of ours too high). Such measurements disagree widely, and a film may have open gaps between its grains.", "clean_boundary": {"method": "r²SCAN", "crystal": "θ phase", "sigma": 5, "disorientation_deg": 36.87, "energy_J_m2": 0.562, "excess_volume_A": 0.13, "work_of_separation_J_m2": 2.14, "roomiest_hole_radius_A": 2.15, "roomiest_hole_radius_in_the_bulk_A": 1.85, "repeat_in_coincidence_cells": 1, "found_by": "A search of 3,098 trials on interatomic potentials, ranked by the learned PET-MAD, varied the grains' slide, the boundary's number of atoms and its repeat, at the crystal's composition. r²SCAN relaxed the lowest candidates, and this is the lowest of those that ended soundly, or the simplest that ties with it. "}, "doubts": ["Some of these results are doubtful; see the notes after them."], "in_the_perfect_crystal": [{"defect": "the Cu interstitial", "searched": {"PET-MAD": {"starts": 88, "forms": 2, "paths": 54}, "r²SCAN": {"forms": 2, "paths": 1}}, "forms": [{"form": "A", "atoms_between_sites": ["Cu"], "Cu_atom_farthest_off_a_site": {"neighbours_A": {"Al": [2.25, 2.27, 2.27, 2.5, 2.5], "Cu": [2.56, 2.56, 2.56, 2.57]}, "next_atom_beyond_those_A": 3.54, "Voronoi_volume_A3": 11.9, "from_the_nearest_Cu_site_A": 2.59, "Bader_charge_e": -2.01}, "host_atoms_well_off_their_sites": 1, "over_the_lowest_form_eV": {"r²SCAN": 0.0}}, {"form": "B", "atoms_between_sites": ["Al", "Al", "Cu", "Cu"], "Cu_atom_farthest_off_a_site": {"neighbours_A": {"Al": [2.26, 2.27, 2.29, 2.5, 2.58], "Cu": [2.49, 2.5, 2.54, 2.64]}, "next_atom_beyond_those_A": 3.76, "Voronoi_volume_A3": 12.2, "from_the_nearest_Cu_site_A": 2.44}, "host_atoms_well_off_their_sites": 2, "over_the_lowest_form_eV": {"r²SCAN": 1.67}}], "main_hops": [{"hop": 1, "between_forms": ["A", "A"], "atoms_that_move_A": [["Cu", 2.97]], "Cu_at_the_top": {"neighbours_A": {"Al": [2.22, 2.27, 2.32, 2.37, 2.8], "Cu": [2.56, 2.72]}, "next_atom_beyond_those_A": 2.92, "Voronoi_volume_A3": 13.4}, "top_over_its_two_ends_eV": {"r²SCAN": [0.74, 0.74]}, "top_over_the_lowest_form_eV": {"r²SCAN": 0.74}}], "lowest_route_in_any_direction": {"hops_in_a_repeat": 2, "repeat_A": 4.8, "highest_hop": 1, "migration_barrier_eV": {"r²SCAN": 0.74, "PBEsol": 0.68, "RPBE": 0.6}}}], "at_the_boundary": [{"defect": "the Cu interstitial", "searched": {"PET-MAD": {"starts": 458, "forms": 78, "paths": 566}, "r²SCAN": {"forms": 14, "paths": 8, "further_tops_looked_at": 17}}, "forms": [{"form": "A", "atoms_between_sites": ["Al", "Cu"], "Cu_atom_farthest_off_a_site": {"height_A": 1.26, "neighbours_A": {"Al": [2.37, 2.4, 2.5, 2.5, 2.52], "Cu": [2.48, 2.49, 2.62, 2.64]}, "next_atom_beyond_those_A": 3.53, "Voronoi_volume_A3": 13.3, "from_the_nearest_Cu_site_A": 2.39}, "host_atoms_well_off_their_sites": 2, "over_the_lowest_form_eV": {"r²SCAN": 0.0}}, {"form": "B", "atoms_between_sites": ["Cu"], "Cu_atom_farthest_off_a_site": {"height_A": 0.72, "neighbours_A": {"Al": [2.3, 2.3, 2.42, 2.5, 2.6, 2.67], "Cu": [2.44]}, "next_atom_beyond_those_A": 3.04, "Voronoi_volume_A3": 14.0, "from_the_nearest_Cu_site_A": 2.34}, "host_atoms_well_off_their_sites": 1, "over_the_lowest_form_eV": {"r²SCAN": 0.08}}, {"form": "C", "atoms_between_sites": ["Cu"], "Cu_atom_farthest_off_a_site": {"height_A": 0.7, "neighbours_A": {"Al": [2.3, 2.31, 2.42, 2.5, 2.62, 2.65], "Cu": [2.44]}, "next_atom_beyond_those_A": 3.0, "Voronoi_volume_A3": 13.9, "from_the_nearest_Cu_site_A": 2.35}, "host_atoms_well_off_their_sites": 1, "over_the_lowest_form_eV": {"r²SCAN": 0.08}}, {"form": "D", "atoms_between_sites": ["Cu"], "Cu_atom_farthest_off_a_site": {"height_A": 1.38, "neighbours_A": {"Al": [2.38, 2.39, 2.6, 2.63, 2.65, 2.68, 2.87, 3.08], "Cu": [2.47, 2.58]}, "next_atom_beyond_those_A": 3.45, "Voronoi_volume_A3": 13.9, "from_the_nearest_Cu_site_A": 2.39}, "host_atoms_well_off_their_sites": 1, "over_the_lowest_form_eV": {"r²SCAN": 0.11}}, {"form": "E", "atoms_between_sites": ["Cu"], "Cu_atom_farthest_off_a_site": {"height_A": 0.09, "neighbours_A": {"Al": [2.34, 2.4, 2.42, 2.45, 2.54, 2.55], "Cu": [2.47, 2.49]}, "next_atom_beyond_those_A": 3.37, "Voronoi_volume_A3": 13.1, "from_the_nearest_Cu_site_A": 2.42}, "host_atoms_well_off_their_sites": 1, "over_the_lowest_form_eV": {"r²SCAN": 0.11}}, {"form": "F", "atoms_between_sites": ["Al", "Al", "Cu"], "Cu_atom_farthest_off_a_site": {"height_A": 0.74, "neighbours_A": {"Al": [2.38, 2.4, 2.44, 2.51, 2.57, 2.59, 2.66], "Cu": [2.56]}, "next_atom_beyond_those_A": 3.3, "Voronoi_volume_A3": 13.8, "from_the_nearest_Cu_site_A": 2.54}, "host_atoms_well_off_their_sites": 2, "over_the_lowest_form_eV": {"r²SCAN": 0.25}}, {"form": "G", "atoms_between_sites": ["Al", "Cu"], "Cu_atom_farthest_off_a_site": {"height_A": 0.54, "neighbours_A": {"Al": [2.42, 2.46, 2.46, 2.5, 2.51], "Cu": [2.49, 2.49, 2.5, 2.51]}, "next_atom_beyond_those_A": 3.59, "Voronoi_volume_A3": 12.6, "from_the_nearest_Cu_site_A": 2.43}, "host_atoms_well_off_their_sites": 2, "over_the_lowest_form_eV": {"r²SCAN": 0.35}}, {"form": "H", "atoms_between_sites": ["Al", "Al", "Cu"], "Cu_atom_farthest_off_a_site": {"height_A": 1.77, "neighbours_A": {"Al": [2.47, 2.48, 2.58, 2.63, 2.65, 2.74, 2.83, 2.91], "Cu": [2.51, 2.55, 2.55, 2.57]}, "next_atom_beyond_those_A": 3.84, "Voronoi_volume_A3": 12.5, "from_the_nearest_Cu_site_A": 2.38}, "host_atoms_well_off_their_sites": 3, "over_the_lowest_form_eV": {"r²SCAN": 0.38}}, {"form": "I", "atoms_between_sites": ["Al", "Al", "Al", "Cu"], "Cu_atom_farthest_off_a_site": {"height_A": 0.76, "neighbours_A": {"Al": [2.4, 2.4, 2.42, 2.45, 2.58, 2.59, 2.63], "Cu": [2.58]}, "next_atom_beyond_those_A": 3.28, "Voronoi_volume_A3": 13.8, "from_the_nearest_Cu_site_A": 2.65}, "host_atoms_well_off_their_sites": 3, "over_the_lowest_form_eV": {"r²SCAN": 0.49}}, {"form": "J", "antisites": ["Al on Cu", "Cu on Al"], "atoms_between_sites": ["Al", "Cu"], "Cu_atom_farthest_off_a_site": {"height_A": 0.85, "neighbours_A": {"Al": [2.37, 2.42, 2.42, 2.45, 2.51, 2.58], "Cu": [2.61]}, "next_atom_beyond_those_A": 2.99, "Voronoi_volume_A3": 14.4, "from_the_nearest_Cu_site_A": 2.69}, "host_atoms_well_off_their_sites": 4, "over_the_lowest_form_eV": {"r²SCAN": 0.55}}, {"form": "K", "atoms_between_sites": ["Al", "Al", "Cu", "Cu"], "Cu_atom_farthest_off_a_site": {"height_A": 0.84, "neighbours_A": {"Al": [2.4, 2.41, 2.42, 2.47, 2.52, 2.53, 2.62], "Cu": [2.55]}, "next_atom_beyond_those_A": 3.39, "Voronoi_volume_A3": 13.6, "from_the_nearest_Cu_site_A": 2.69}, "host_atoms_well_off_their_sites": 4, "over_the_lowest_form_eV": {"r²SCAN": 0.59}}, {"form": "L", "atoms_between_sites": ["Al", "Al", "Al", "Al", "Cu", "Cu"], "Cu_atom_farthest_off_a_site": {"height_A": 1.82, "neighbours_A": {"Al": [2.45, 2.5, 2.53, 2.56, 2.66, 2.72, 2.79, 2.87], "Cu": [2.46, 2.48, 2.49]}, "next_atom_beyond_those_A": 3.85, "Voronoi_volume_A3": 12.9, "from_the_nearest_Cu_site_A": 2.43}, "host_atoms_well_off_their_sites": 4, "over_the_lowest_form_eV": {"r²SCAN": 0.6}}], "main_hops": [{"hop": 1, "between_forms": ["E", "D"], "atoms_that_move_A": [["Cu", 2.58]], "Cu_at_the_top": {"height_A": 0.29, "neighbours_A": {"Al": [2.3, 2.36, 2.43, 2.46, 2.53, 2.82], "Cu": [2.42, 2.76]}, "next_atom_beyond_those_A": 3.06, "Voronoi_volume_A3": 13.5}, "top_over_its_two_ends_eV": {"r²SCAN": [0.04, 0.05]}, "top_over_the_lowest_form_eV": {"r²SCAN": 0.15}}, {"hop": 2, "between_forms": ["E", "D"], "atoms_that_move_A": [["Cu", 2.87]], "Cu_at_the_top": {"height_A": 0.26, "neighbours_A": {"Al": [2.3, 2.37, 2.44, 2.46, 2.51, 2.89, 2.99], "Cu": [2.42, 2.73]}, "next_atom_beyond_those_A": 3.4, "Voronoi_volume_A3": 13.5}, "top_over_its_two_ends_eV": {"r²SCAN": [0.05, 0.06]}, "top_over_the_lowest_form_eV": {"r²SCAN": 0.16}}, {"hop": 3, "between_forms": ["J", "K"], "atoms_that_move_A": [["Al", 1.57], ["Cu", 0.89]], "Al_at_the_top": {"height_A": 1.56, "neighbours_A": {"Cu": [2.36, 2.49, 2.54, 2.97], "Al": [2.63, 2.82, 2.96, 3.02]}, "next_atom_beyond_those_A": 3.04, "Voronoi_volume_A3": 16.4}, "top_over_its_two_ends_eV": {"r²SCAN": [0.13, 0.09]}, "top_over_the_lowest_form_eV": {"r²SCAN": 0.68}}, {"hop": 4, "between_forms": ["H", "C"], "atoms_that_move_A": [["Cu", 2.32], ["Cu", 2.17], ["Al", 1.65], ["Al", 1.56]], "Cu_at_the_top": {"height_A": 1.65, "neighbours_A": {"Al": [2.34, 2.37, 2.54, 2.59, 2.71, 2.79, 2.84], "Cu": [2.59, 2.61]}, "next_atom_beyond_those_A": 3.02, "Voronoi_volume_A3": 13.5}, "top_over_its_two_ends_eV": {"r²SCAN": [0.45, 0.75]}, "top_over_the_lowest_form_eV": {"r²SCAN": 0.83}}, {"hop": 5, "between_forms": ["K", "I"], "atoms_that_move_A": [["Cu", 2.42]], "Cu_at_the_top": {"height_A": 2.37, "neighbours_A": {"Al": [2.36, 2.38, 2.48, 2.53, 2.76], "Cu": [2.44, 2.88, 2.91]}, "next_atom_beyond_those_A": 3.01, "Voronoi_volume_A3": 15.1}, "top_over_its_two_ends_eV": {"r²SCAN": [0.53, 0.63]}, "top_over_the_lowest_form_eV": {"r²SCAN": 1.12}}, {"hop": 6, "between_forms": ["H", "L"], "atoms_that_move_A": [["Cu", 2.57]], "Cu_at_the_top": {"height_A": 2.23, "neighbours_A": {"Al": [2.31, 2.35, 2.42, 2.51, 2.51], "Cu": [2.45]}, "next_atom_beyond_those_A": 2.87, "Voronoi_volume_A3": 14.4}, "top_over_its_two_ends_eV": {"r²SCAN": [0.77, 0.56]}, "top_over_the_lowest_form_eV": {"r²SCAN": 1.15}}], "lowest_route_along_[001]": {"hops_in_a_repeat": 2, "repeat_A": {"[001]": 4.8, "[1-30]": 0.0}, "highest_hop": 2, "migration_barrier_eV": {"r²SCAN": 0.16, "PBEsol": 0.15, "RPBE": 0.12}}, "lowest_route_along_[1-30]": {"hops_in_a_repeat": 7, "repeat_A": {"[001]": 2.4, "[1-30]": 9.49}, "highest_hop": 6, "migration_barrier_eV": {"r²SCAN": 1.15, "PBEsol": 1.17, "RPBE": 0.86}}}], "result": {"in the perfect crystal": {"migration_barrier_eV": {"r²SCAN": 0.74, "PBEsol": 0.68, "RPBE": 0.6}}, "along [001]": {"migration_barrier_eV": {"r²SCAN": 0.16, "PBEsol": 0.15, "RPBE": 0.12}}, "along [1-30]": {"migration_barrier_eV": {"r²SCAN": 1.15, "PBEsol": 1.17, "RPBE": 0.86}}, "segregation_energy_eV_negative_if_bound": {"r²SCAN": -1.27, "PBEsol": -1.2, "RPBE": -1.03}, "easiest_top_over_the_lowest_state_in_the_perfect_crystal_eV": {"r²SCAN": -1.11, "PBEsol": -1.05, "RPBE": -0.91}, "easiest_direction_less_the_perfect_crystal_eV": {"r²SCAN": -0.58, "PBEsol": -0.53, "RPBE": -0.48}, "agreement": "The methods agree on the sign. In r²SCAN, PBEsol and RPBE the migration barrier is lower along the boundary. They span 0.10 eV, or 17% of the largest.", "with_the_segregation_energy_counted": {"about": "That difference plus the segregation energy is the change in the activation energy of the flux that this defect carries, while it's dilute and in equilibrium with the perfect crystal. A strongly bound one soon fills its sites, and then gains less. Another defect may carry more.", "easiest_direction_less_the_perfect_crystal_eV": {"r²SCAN": -1.85, "PBEsol": -1.73, "RPBE": -1.51}, "agreement": "The methods agree on the sign. In r²SCAN, PBEsol and RPBE that flux has a lower activation energy along the boundary. They span 0.34 eV, or 18% of the largest."}, "log10_rates": {"about": "The common logarithm of (kT/h) exp(−E/kT), per second, with that migration barrier as E. The prefactor is assumed, and entropies and correlation are left out, so it may be off by a few powers of ten. It's for a defect that is already there.", "at_100_C": {"easiest direction": {"r²SCAN": 10.7, "PBEsol": 10.9, "RPBE": 11.3, "spread": 0.6}, "perfect crystal": {"r²SCAN": 2.9, "PBEsol": 3.7, "RPBE": 4.8, "spread": 1.9}}, "at_400_C": {"easiest direction": {"r²SCAN": 11.9, "PBEsol": 12.0, "RPBE": 12.2, "spread": 0.3}, "perfect crystal": {"r²SCAN": 7.6, "PBEsol": 8.1, "RPBE": 8.7, "spread": 1.1}}}}, "structures": {"of": "the Cu interstitial, at the boundary, relaxed in r²SCAN", "cell_A": [[9.5995, 0.0, 0.0], [-2.3999, 9.4891, 0.0], [0.0, 0.0, 26.8257]], "boundary_at_z_A": 13.41, "symbols": "Al Al Al Al Al Al Al Al Al Al Al Al Al Al Al Al Cu Cu Cu Cu Cu Cu Cu Cu Al Al Al Al Al Al Al Al Al Al Al Al Al Al Al Al Al Al Al Al Al Al Al Al Al Al Al Al Al Al Al Al Al Al Al Al Al Al Al Al Al Al Al Al Al Al Al Al Al Al Al Al Al Al Al Al Al Al Al Al Al Al Al Al Al Al Al Al Al Al Al Al Al Al Al Al Al Al Al Al Al Al Al Al Al Al Al Al Al Al Al Al Al Al Al Al Cu Cu Cu Cu Cu Cu Cu Cu Cu Cu Cu Cu Cu Cu Cu Cu Cu Cu Cu Cu Cu Cu Cu Cu Cu Cu Cu Cu Cu Cu Cu Cu Cu Cu Cu Cu Cu Cu Cu Cu Cu Cu Cu Cu Cu Cu Cu Cu Cu", "lowest_form_A": [[3.6, 2.92, 0.1], [3.6, 8.61, 0.6], [1.2, 2.2, 1.25], [6.0, 6.79, 1.36], [3.6, 0.44, 1.42], [6.0, 6.83, 25.49], [1.2, 3.56, 25.77], [3.6, 5.93, 26.42], [8.4, 2.92, 0.1], [8.4, 8.61, 0.6], [6.0, 2.2, 1.25], [10.8, 6.79, 1.36], [8.4, 0.44, 1.42], [10.8, 6.83, 25.49], [6.0, 3.56, 25.77], [8.4, 5.93, 26.42], [2.38, 4.55, 1.33], [4.82, 4.55, 1.33], [4.82, 1.04, 26.03], [2.38, 1.04, 26.03], [7.18, 4.55, 1.33], [9.62, 4.55, 1.33], [9.62, 1.04, 26.03], [7.18, 1.04, 26.03], [3.59, 2.86, 2.87], [3.6, 6.1, 2.88], [1.19, 0.98, 3.52], [1.19, 4.27, 3.54], [5.99, 6.72, 4.62], [3.59, 0.33, 4.7], [3.59, 8.04, 5.26], [3.59, 4.85, 5.28], [1.17, 0.94, 6.54], [1.18, 4.19, 6.64], [5.98, 8.66, 7.14], [3.58, 2.36, 7.25], [3.58, 7.99, 8.47], [3.58, 4.8, 8.43], [1.14, 2.97, 9.03], [5.98, 6.16, 9.12], [5.97, 8.56, 10.37], [3.57, 2.34, 10.24], [3.58, 6.81, 10.85], [1.2, 0.36, 10.96], [1.22, 2.74, 12.06], [5.94, 5.94, 12.35], [3.57, 3.85, 12.83], [3.58, 6.59, 13.6], [3.56, 1.14, 12.59], [6.0, 7.24, 14.68], [1.21, 2.63, 14.77], [3.62, 9.05, 14.87], [3.61, 6.58, 16.32], [3.58, 3.36, 16.33], [5.98, 8.49, 16.94], [5.98, 5.19, 16.97], [1.19, 2.75, 18.08], [3.6, 9.14, 18.17], [3.59, 1.45, 18.75], [3.59, 4.64, 18.73], [6.0, 8.54, 19.97], [6.0, 5.3, 20.09], [1.2, 0.85, 20.56], [3.6, 7.13, 20.7], [3.6, 1.5, 21.9], [3.6, 4.72, 21.92], [6.0, 6.53, 22.47], [1.2, 3.38, 22.58], [1.2, 0.94, 23.76], [3.61, 7.29, 23.88], [3.6, 2.71, 24.25], [6.0, 9.15, 24.35], [8.39, 2.86, 2.87], [8.4, 6.1, 2.88], [6.0, 0.98, 3.52], [5.99, 4.27, 3.55], [10.79, 6.73, 4.62], [8.39, 0.33, 4.71], [8.39, 8.04, 5.27], [8.39, 4.85, 5.28], [5.99, 0.94, 6.54], [5.99, 4.19, 6.64], [10.78, 8.65, 7.11], [8.38, 2.36, 7.28], [8.38, 8.0, 8.45], [8.37, 4.78, 8.48], [6.01, 2.97, 9.03], [10.77, 6.14, 9.12], [10.78, 8.56, 10.31], [8.37, 2.22, 10.47], [8.37, 6.8, 10.81], [5.95, 0.37, 10.96], [5.91, 2.75, 12.06], [10.81, 5.93, 12.34], [8.36, 3.48, 13.02], [8.36, 6.47, 13.48], [8.39, 0.85, 14.03], [10.73, 7.1, 14.74], [5.95, 2.64, 14.78], [8.33, 9.0, 14.87], [8.35, 6.55, 16.29], [8.38, 3.36, 16.32], [10.78, 8.51, 16.99], [10.78, 5.18, 16.98], [5.99, 2.76, 18.08], [8.37, 9.14, 18.16], [8.39, 1.46, 18.72], [8.39, 4.63, 18.72], [10.8, 8.53, 19.99], [10.79, 5.31, 20.08], [6.0, 0.85, 20.57], [8.4, 7.13, 20.7], [8.4, 1.5, 21.9], [8.4, 4.72, 21.91], [10.8, 6.53, 22.47], [6.0, 3.38, 22.58], [6.0, 0.95, 23.76], [8.4, 7.29, 23.88], [8.4, 2.71, 24.25], [10.8, 9.15, 24.35], [4.8, 8.32, 2.97], [2.4, 8.32, 2.97], [4.79, 2.6, 5.04], [2.39, 2.6, 5.04], [4.78, 6.43, 6.88], [2.38, 6.43, 6.87], [2.37, 0.71, 8.74], [4.78, 0.71, 8.74], [2.37, 4.52, 10.66], [4.78, 4.54, 10.66], [2.35, 8.38, 12.61], [4.8, 8.44, 12.63], [4.8, 4.89, 14.75], [2.36, 4.89, 14.76], [2.37, 1.17, 16.49], [2.39, 6.88, 18.47], [4.79, 6.88, 18.49], [2.4, 3.09, 20.34], [4.8, 3.08, 20.34], [4.8, 8.78, 22.19], [2.41, 8.78, 22.2], [4.8, 5.03, 24.18], [2.41, 5.03, 24.17], [9.6, 8.32, 2.97], [7.2, 8.32, 2.97], [9.59, 2.6, 5.05], [7.19, 2.6, 5.05], [9.59, 6.41, 6.88], [7.18, 6.42, 6.88], [7.18, 0.72, 8.79], [9.57, 0.72, 8.79], [7.19, 4.5, 10.75], [9.56, 4.49, 10.75], [7.15, 8.41, 12.63], [9.59, 8.36, 12.61], [9.59, 4.86, 14.73], [7.14, 4.87, 14.74], [7.19, 1.15, 16.42], [9.58, 1.15, 16.41], [7.19, 6.87, 18.48], [9.58, 6.88, 18.47], [7.2, 3.08, 20.33], [9.6, 3.08, 20.33], [9.6, 8.78, 22.2], [7.21, 8.78, 22.19], [9.6, 5.03, 24.17], [7.21, 5.03, 24.18], [3.57, 0.01, 14.67], [4.8, 1.18, 16.49]], "top_of_the_easiest_route_A": [[3.6, 2.92, 0.1], [3.6, 8.61, 0.6], [1.2, 2.2, 1.25], [6.0, 6.79, 1.36], [3.6, 0.44, 1.42], [6.0, 6.83, 25.49], [1.2, 3.56, 25.77], [3.6, 5.93, 26.42], [8.4, 2.92, 0.1], [8.4, 8.61, 0.6], [6.0, 2.2, 1.25], [10.8, 6.79, 1.36], [8.4, 0.44, 1.42], [10.8, 6.83, 25.49], [6.0, 3.56, 25.77], [8.4, 5.93, 26.42], [2.38, 4.55, 1.33], [4.82, 4.55, 1.33], [4.82, 1.04, 26.03], [2.38, 1.04, 26.03], [7.18, 4.55, 1.33], [9.62, 4.55, 1.33], [9.62, 1.04, 26.03], [7.18, 1.04, 26.03], [3.58, 2.86, 2.87], [3.59, 6.1, 2.88], [1.18, 0.98, 3.52], [1.18, 4.27, 3.55], [5.97, 6.73, 4.62], [3.57, 0.33, 4.71], [3.57, 8.04, 5.27], [3.56, 4.85, 5.28], [1.15, 0.94, 6.54], [1.16, 4.19, 6.65], [5.94, 8.65, 7.13], [3.54, 2.36, 7.26], [3.54, 8.01, 8.45], [3.5, 4.79, 8.44], [1.11, 2.98, 9.03], [5.94, 6.15, 9.1], [5.99, 8.55, 10.32], [3.47, 2.26, 10.41], [3.51, 6.83, 10.82], [1.17, 0.34, 10.94], [1.04, 2.67, 12.05], [5.96, 5.93, 12.34], [3.37, 3.58, 12.99], [3.56, 6.55, 13.53], [3.67, 0.91, 14.03], [5.99, 7.21, 14.68], [1.2, 2.66, 14.77], [3.61, 8.94, 14.99], [3.59, 6.53, 16.31], [3.58, 3.38, 16.32], [6.01, 8.49, 16.93], [5.98, 5.2, 16.96], [1.21, 2.75, 18.08], [3.61, 9.13, 18.17], [3.61, 1.45, 18.73], [3.61, 4.63, 18.73], [6.01, 8.53, 19.98], [6.0, 5.3, 20.08], [1.21, 0.84, 20.56], [3.61, 7.13, 20.7], [3.61, 1.49, 21.9], [3.61, 4.72, 21.91], [6.01, 6.53, 22.47], [1.21, 3.38, 22.58], [1.21, 0.94, 23.76], [3.61, 7.29, 23.88], [3.61, 2.71, 24.25], [6.0, 9.15, 24.35], [8.38, 2.86, 2.87], [8.4, 6.1, 2.88], [5.97, 0.98, 3.52], [5.98, 4.27, 3.55], [10.77, 6.73, 4.62], [8.38, 0.33, 4.71], [8.37, 8.04, 5.27], [8.36, 4.85, 5.29], [5.95, 0.94, 6.54], [5.96, 4.19, 6.64], [10.74, 8.66, 7.13], [8.35, 2.37, 7.26], [8.34, 8.0, 8.46], [8.33, 4.79, 8.46], [5.92, 2.98, 9.02], [10.72, 6.15, 9.14], [10.77, 8.57, 10.36], [8.31, 2.25, 10.4], [8.36, 6.8, 10.82], [5.96, 0.36, 10.88], [5.72, 2.89, 11.99], [10.76, 5.92, 12.36], [8.22, 3.41, 13.03], [8.4, 6.52, 13.5], [8.6, 0.69, 14.2], [10.78, 7.25, 14.68], [5.97, 2.72, 14.89], [8.5, 8.97, 14.89], [8.38, 6.56, 16.29], [8.39, 3.38, 16.34], [10.81, 8.49, 16.95], [10.76, 5.19, 16.97], [6.01, 2.77, 18.08], [8.41, 9.14, 18.15], [8.42, 1.45, 18.74], [8.4, 4.63, 18.73], [10.81, 8.54, 19.97], [10.8, 5.3, 20.08], [6.02, 0.84, 20.57], [8.41, 7.13, 20.7], [8.41, 1.49, 21.9], [8.41, 4.72, 21.92], [10.81, 6.53, 22.47], [6.01, 3.38, 22.58], [6.0, 0.94, 23.76], [8.41, 7.29, 23.87], [8.4, 2.71, 24.25], [10.8, 9.15, 24.35], [4.79, 8.32, 2.97], [2.39, 8.31, 2.98], [4.76, 2.6, 5.05], [2.37, 2.6, 5.05], [4.75, 6.42, 6.87], [2.34, 6.43, 6.88], [2.34, 0.71, 8.76], [4.73, 0.73, 8.77], [2.29, 4.48, 10.72], [4.67, 4.58, 10.66], [2.4, 8.51, 12.66], [4.78, 4.88, 14.69], [2.33, 4.93, 14.78], [2.43, 1.16, 16.4], [4.81, 1.16, 16.47], [2.4, 6.87, 18.48], [4.8, 6.88, 18.47], [2.41, 3.08, 20.33], [4.81, 3.08, 20.33], [4.8, 8.77, 22.19], [2.42, 8.78, 22.2], [4.8, 5.03, 24.17], [2.41, 5.03, 24.17], [9.59, 8.32, 2.97], [7.19, 8.31, 2.97], [9.56, 2.61, 5.05], [7.17, 2.6, 5.05], [9.55, 6.42, 6.89], [7.15, 6.42, 6.87], [7.15, 0.73, 8.76], [9.54, 0.72, 8.77], [7.11, 4.5, 10.71], [9.48, 4.49, 10.75], [7.2, 8.4, 12.62], [9.64, 8.44, 12.64], [9.57, 4.86, 14.71], [7.15, 4.9, 14.73], [7.22, 1.16, 16.47], [9.63, 1.15, 16.44], [7.2, 6.87, 18.48], [9.6, 6.88, 18.47], [7.21, 3.08, 20.34], [9.61, 3.08, 20.34], [9.6, 8.78, 22.19], [7.22, 8.78, 22.2], [9.6, 5.03, 24.18], [7.21, 5.03, 24.18], [4.12, 10.57, 13.15], [4.85, 8.33, 12.56]]}, "notes_on_the_results": {"doubts": ["For the Cu interstitial, at the boundary: the host can rebuild around it into a structure that is 0.31 eV lower in r²SCAN, at the relaxations' settings. That was set aside, so its forms here are only metastable, and a route through rebuilt ones might have a lower top.", "For the Cu interstitial, at the boundary: its route along [1-30] passes a form with an atom on another element's site, and such routes weren't sought systematically."]}, "run_times": ["search for forms and paths on the learned potential PET-MAD (169 atoms): 11,571 s on 16 vCPUs (AMD EPYC).", "r²SCAN relaxations of forms, paths and saddles in the DFT code, 30 runs (97 to 169 atoms): 126 to 4,048 s each on 8 vCPUs (AMD EPYC, Intel Xeon).", "search for forms and paths on the learned potential PET-MAD, 9 runs (97 to 169 atoms): 2 to 1,369 s each on 8 vCPUs (AMD EPYC, Intel Xeon).", "r²SCAN single point, with a search for lower electronic states, in the DFT code, 19 runs (168 to 169 atoms): 26 to 33 s each on one H200.", "PBEsol stresses of the perfect crystal, for its lattice, in the DFT code (6 atoms): 51 s on 16 vCPUs (AMD EPYC).", "PBEsol single point, with a search for lower electronic states, in the DFT code, 6 runs (168 to 169 atoms): 16 to 24 s each on one H200.", "RPBE stresses of the perfect crystal, for its lattice, in the DFT code (6 atoms): 49 s on 16 vCPUs (AMD EPYC).", "RPBE single point, with a search for lower electronic states, in the DFT code, 6 runs (168 to 169 atoms): 16 to 20 s each on one H200.", "r²SCAN single point, with a search for lower electronic states, in the DFT code, 4 runs (96 to 97 atoms): 247 to 395 s each on 8 vCPUs (AMD EPYC).", "PBEsol single point, with a search for lower electronic states, in the DFT code, 3 runs (96 to 97 atoms): 120 to 153 s each on 8 vCPUs (AMD EPYC, Intel Xeon).", "RPBE single point, with a search for lower electronic states, in the DFT code, 3 runs (96 to 97 atoms): 129 to 206 s each on 8 vCPUs (AMD EPYC, Intel Xeon)."]}